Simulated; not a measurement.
{"formula": "Ti12Sb3Te", "space_group": "Pmmm", "property": "orbital make-up of the electronic states", "method": {"name": "r²SCAN, with Löwdin's projections of the states", "program": "our DFT code", "known_error": "In our tests on 61 crystals, our DFT code and VASP agreed within 0.05 eV on a centre and 1 point on a share nine times in ten, but another choice of orbitals often changes a share by 10 to 60% of itself, and typically moves a centre by 0.1 eV, or by 0.3 for an early metal's d and 0.7 for a metal's p."}, "notes": ["Our DFT code projects the states on free atoms' orbitals, made orthogonal by Löwdin's method, and our own script averages over energy, so counts and shares are approximate.", "A shell's centre is the mean energy of the middle 80% of its filled states, over all its element's atoms, and its marks are the means around their 10% and 90% points. Its count includes its share of the bonds, so a formally empty shell has one too.", "Energies are from the Fermi level, and states are counted down to −17 eV. A shell may have gaps between its marks, so its centre is a mean and needn't be a level. Weight in a distant band can pull a mark far out, and the centre too.", "Densities of states are of both spins, and are converged to about 5%, except beside narrow peaks and in dips. Those at the Fermi level are averaged over about 0.1 eV, so beside a steep edge they take in its tail.", "The rest of the states lies in shells that aren't named, such as most elements' outer s, or in no orbital, as between the atoms. Most metals' empty p shells aren't projected on, so their neighbours' counts and shares take in part of that weight.", "These states are calculated without spin–orbit coupling, which would split Sb 5p and Te 5p.", "The remaining notes are on the crystal's structure and ground state.", "r²SCAN can give a metal moments that are too large, or that the real one lacks, and can choose the wrong order."], "values": {"filled_shells": {"Ti 3d": {"electrons_per_atom": 3.1, "centre_eV": -1.32, "lower_mark_eV": -4.2, "upper_mark_eV": -0.3}, "Sb 5s": {"electrons_per_atom": 1.5, "centre_eV": -10.68, "lower_mark_eV": -11.1, "upper_mark_eV": -9.1}, "Sb 5p": {"electrons_per_atom": 3.8, "centre_eV": -4.12, "lower_mark_eV": -5.5, "upper_mark_eV": -2.5}, "Te 5s": {"electrons_per_atom": 1.6, "centre_eV": -13.35, "lower_mark_eV": -13.5, "upper_mark_eV": -11.8}, "Te 5p": {"electrons_per_atom": 4.3, "centre_eV": -5.38, "lower_mark_eV": -6.2, "upper_mark_eV": -3.4}}, "states_at_the_fermi_level_per_eV_per_atom": 0.74, "mean_states_per_eV_per_atom_in_ranges_from_the_fermi_level": {"−1.5 to 0 eV": 1.15, "−0.3 to 0 eV": 1.1, "0 to 0.3 eV": 0.87, "0 to 1.5 eV": 0.87}, "shares_at_the_fermi_level_percent": {"Ti 3d": 90, "Sb 5p": 2, "the rest": 8}, "states_at_the_fermi_level_per_eV_per_atom_of_its_element": {"Ti 3d": 0.89, "Sb 5s": 0.005, "Sb 5p": 0.062, "Te 5s": 0.005, "Te 5p": 0.056}}, "structure": {"cell": {"a": 5.223, "b": 5.218, "c": 10.43}, "sites": [["Ti", "2m", 0, 0.25, 0], ["Ti", "2n", 0, 0.2473, 0.5], ["Ti", "2s", 0.5, 0, 0.1251], ["Ti", "2s", 0.5, 0, 0.3739], ["Ti", "4x", 0.2492, 0.5, 0.2512], ["Sb", "1f", 0.5, 0.5, 0], ["Sb", "2q", 0, 0, 0.2507], ["Te", "1h", 0.5, 0.5, 0.5]], "relaxed_in": "r²SCAN", "starting_structure": "a guess, made by putting other elements into another crystal's structure, and relaxing or resizing it with learned potentials"}, "ground_state": {"method": "r²SCAN", "program": "our DFT code", "energy_above_hull_meV_per_atom": 18, "magnetic_order": "ferromagnetic"}, "notes_on_the_results": {"notes": ["Within 1.5 eV of the Fermi level the density of states, per eV and atom and averaged over about 0.1 eV, is highest (1.51) at −0.35 eV. It stays above half of that from −1.83 to −0.03 eV, which reaches beyond those 1.5 eV. Within 1.5 eV of the Fermi level it is lowest (0.67) at +1.00 eV."]}, "run_times": {"this_property": ["Our DFT code, r²SCAN single point with density of states, 2 runs (16 atoms, 1,183-point k-mesh for the density of states, spin-polarised): 1.9 min (196 k-points) and 3.3 min (500 k-points) on 16 vCPUs (AMD EPYC)."]}}